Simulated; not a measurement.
{"title": "Diffusion of N through Zr, as an interstitial", "series": ["Light impurities in Zr, between the sites", "N in elemental metals, between the sites"], "method": "Plane-wave PAW DFT in VASP 6.6.1, in a neutral periodic cell of the ideal crystal, of fixed size, with no spin–orbit coupling. The supercells have no spin, though PBEsol tested the guest's main structures for a moment. The learned potentials PET-MAD-S 1.6 and PET-OMat-S 1.0 proposed structures and shaped the optimiser's steps, and give none of the values. r²SCAN relaxed them with quicker settings: a coarse 2×2×2 k-mesh, a smearing of 0.2 eV, a cutoff of 400 eV, and softer PAW datasets, some with fewer semicore shells. Those also gave the guest's force constants, by central differences with the host held still. Its final energies are single points at 500 eV, with the recommended or harder datasets, on a 5×5×4 mesh in the coarse mesh's density (Harris's energy), extrapolated from a smearing of 0.1 eV to none. For those each structure was given any symmetry that it had within 0.1 Å, and stretched to those datasets' lattice, which was relaxed at 800 eV. r²SCAN+rVV10, PBEsol and RPBE gave single points at those structures on the coarse mesh, stretched to each one's own lattice (for r²SCAN+rVV10 only to first order, by the pressure), and take r²SCAN's correction for the mesh and its force constants. Each relaxed its own gases and elements.", "search": "Between them the potentials found 6 forms and tried 68 paths. r²SCAN's runs on those that could matter numbered 9 for single points, 1 for relaxations and 1 for searches for saddles. Each new saddle that converged was followed down to its ends. Twenty random cases were searched again, harder and from another seed but with the same potentials. They gave no path that was over 0.02 eV (1%) lower. The guest may push out a host atom that stays near, but the crystal has no other defect. In a real film, grain boundaries are often much faster than the lattice.", "definitions": "A migration barrier is the highest saddle of the lowest path found on which the guest can travel without end in those directions, over its lowest form. Directions are on the conventional cell's three axes. The diffusivity is a lone interstitial's, from harmonic transition-state theory for each hop found, summed over the crystal's network of them. It counts only the guest's own vibrations, and leaves out the host's, tunnelling, recrossing, expansion, melting and changes of phase. The theory fails where a barrier is under a few kT, and an error of 0.1 eV is 0.75 decades at 400 °C. The activation energy and D₀ are those of the tangent to ln D against 1/kT. The permeability is the interstitials' steady flux times a film's thickness, with 1 bar of each named gas on one side and no guest on the other. It assumes a dilute solution, surfaces in equilibrium with the gases, and that no compound of the guest forms, so under a reactive gas it's only a coefficient, to be scaled down to the guest's real activity. A relaxation volume is the defect's swelling of the crystal at a fixed shape: the rise in the cell's pressure times its volume, over the bulk modulus for an even scaling of the perfect crystal. A free crystal's can differ much where the crystal is anisotropic or its atoms shift under pressure, and a small one even in sign. The strain energy is roughly what the even swelling would release, and hasn't been taken off.", "known_errors": "The main method was set against measurements of B, C, N or O in metals, few of which are the metals of chips: 17 activation energies were off by 11% on average (0.16 eV, at worst 0.59, and 8 too high), and their changes between hosts by 43%, with the right sign in 26 of the 27 large ones; 14 diffusivities were off by 1.3 decades on average (at worst 2.8, and 2 too high). That missed our marks for the diffusivities. Any other quantity here is unchecked. In tests, a still finer mesh moved barriers by up to 0.04 eV (3%) in eight cases, harder datasets at 600 eV by up to 0.01 eV (1%) in six, and a self-consistent density by as much in five. The fine mesh's own correction can be 0.2 eV (about 10%), so the path that the coarse one chose may not be quite the lowest. The cell's size wasn't tested. Relaxation volumes come from the coarse mesh, and were up to 12% off for five interstitials, and probably about 20% for copper's vacancy, though one doubtful test gave 50%. A hop that seemed to lie well under the highest had only one single point, which can miss its top.", "host": {"name": "Zr", "structure": "hexagonal close-packed", "space_group": "P6_3/mmc (194)", "r²SCAN lattice constants, Å": [3.245, 3.245, 5.156], "r²SCAN bulk modulus, under a uniform stretch with no relaxation, GPa": 96, "supercell": "96 sites, about 13 Å or more from their images"}, "values": {"migration barrier in all three dimensions, eV": {"static": {"r²SCAN": 2.45, "r²SCAN+rVV10": 2.5, "PBEsol": 2.46, "RPBE": 2.23}, "with zero-point energies": {"r²SCAN": 2.44, "r²SCAN+rVV10": 2.48, "PBEsol": 2.45, "RPBE": 2.21}}, "agreement": "r²SCAN, r²SCAN+rVV10, PBEsol and RPBE put the lowest static barrier from 2.23 to 2.50 eV, a spread of 11% of r²SCAN's value.", "diffusivity in the fastest direction": {"direction, in r²SCAN at 400 °C": "All lie within 0.2 decades.", "log₁₀ D, with D in m²/s": {"100 °C": {"r²SCAN": -39.1, "r²SCAN+rVV10": -39.8, "PBEsol": -39.2, "RPBE": -36.0}, "400 °C": {"r²SCAN": -24.4, "r²SCAN+rVV10": -24.7, "PBEsol": -24.4, "RPBE": -22.6}, "800 °C": {"r²SCAN": -17.5, "r²SCAN+rVV10": -17.7, "PBEsol": -17.5, "RPBE": -16.4}}, "activation energy at 400 °C, eV": {"r²SCAN": 2.45, "r²SCAN+rVV10": 2.5, "PBEsol": 2.46, "RPBE": 2.22}, "log₁₀ D₀ at 400 °C, with D₀ in m²/s": {"r²SCAN": -6.0, "r²SCAN+rVV10": -6.0, "PBEsol": -6.0, "RPBE": -6.0}}, "diffusivity in the slowest direction": {"direction, in r²SCAN at 400 °C": "All lie within 0.2 decades.", "log₁₀ D, with D in m²/s": {"100 °C": {"r²SCAN": -39.1, "r²SCAN+rVV10": -39.8, "PBEsol": -39.3, "RPBE": -36.1}, "400 °C": {"r²SCAN": -24.4, "r²SCAN+rVV10": -24.7, "PBEsol": -24.4, "RPBE": -22.7}, "800 °C": {"r²SCAN": -17.5, "r²SCAN+rVV10": -17.7, "PBEsol": -17.6, "RPBE": -16.5}}, "activation energy at 400 °C, eV": {"r²SCAN": 2.45, "r²SCAN+rVV10": 2.5, "PBEsol": 2.46, "RPBE": 2.22}, "log₁₀ D₀ at 400 °C, with D₀ in m²/s": {"r²SCAN": -6.0, "r²SCAN+rVV10": -6.0, "PBEsol": -6.0, "RPBE": -6.0}}, "log₁₀ of the permeability in the fastest direction, in atoms m⁻¹ s⁻¹": {"under N₂": {"100 °C": {"r²SCAN": 41.2, "r²SCAN+rVV10": 42.4, "PBEsol": 39.6, "RPBE": 33.3}, "400 °C": {"r²SCAN": 31.0, "r²SCAN+rVV10": 31.7, "PBEsol": 30.1, "RPBE": 26.6}, "800 °C": {"r²SCAN": 26.3, "r²SCAN+rVV10": 26.7, "PBEsol": 25.8, "RPBE": 23.6}}, "under NH₃ and H₂": {"100 °C": {"r²SCAN": 38.0, "r²SCAN+rVV10": 39.1, "PBEsol": 33.1, "RPBE": 32.2}, "400 °C": {"r²SCAN": 31.7, "r²SCAN+rVV10": 32.4, "PBEsol": 29.0, "RPBE": 28.5}, "800 °C": {"r²SCAN": 29.1, "r²SCAN+rVV10": 29.5, "PBEsol": 27.4, "RPBE": 27.0}}}}, "the lowest form, in r²SCAN": {"form": "The guest lies 2.27 Å from the nearest site, which is one of Zr.", "guest's nearest atoms' distances, Å": {"Zr": [2.25, 2.25, 2.25, 2.25, 2.25, 2.25]}, "guest's Bader charge, e": -1.94, "guest's Bader volume, Å³": 11.7, "quanta of the guest's vibrations, meV": [58, 60, 60], "relaxation volume, Å³": 4.2, "strain energy of the fixed cell, eV": 0.0, "atoms around the guest (x y z from it, Å)": "Zr 0.00 1.84 -1.28; Zr -1.60 -0.92 -1.28; Zr 1.60 -0.92 -1.28; Zr -1.60 0.92 1.28; Zr 1.60 0.92 1.28; Zr 0.00 -1.84 1.28; Zr -3.26 1.88 -1.31; Zr 3.26 1.88 -1.31"}, "the highest saddle for travel in all three dimensions, in r²SCAN": {"on a hop in which": "the guest moves 2.27 Å", "form": "The guest lies 1.82 Å from the nearest site, which is one of Zr.", "guest's nearest atoms' distances, Å": {"Zr": [2.03, 2.03, 2.07, 2.62]}, "guest's Bader charge, e": -1.77, "guest's Bader volume, Å³": 13.5, "quanta of the guest's vibrations across the path, meV": [65, 80], "relaxation volume, Å³": 9.5, "strain energy of the fixed cell, eV": 0.01, "atoms around the guest (x y z from it, Å)": "Zr 1.14 1.47 -0.81; Zr -0.70 -1.72 -0.81; Zr -0.74 0.43 1.89; Zr -2.17 1.25 -0.78; Zr 2.59 -1.49 -0.82; Zr 2.66 0.39 1.80; Zr 0.99 -2.50 1.80; Zr -0.59 0.34 -3.46"}, "path": {"about": "These hops can be repeated without end, with any steps between forms that differ by under 0.35 Å, which are taken to have no barrier and aren't listed. Energies here are r²SCAN's with the quicker settings, which can be 0.1 eV or more off, over form A, which is the lowest. A form with no energy wasn't fully relaxed in DFT, and its shape may be a learned potential's.", "forms": {"A": {"energy, eV": 0.0, "form": "The guest lies 2.27 Å from the nearest site, which is one of Zr.", "guest's nearest atoms' distances, Å": {"Zr": [2.25, 2.25, 2.25, 2.25, 2.25, 2.25]}}, "B": {"energy, eV": null, "form": "The guest lies 1.87 Å from the nearest site, which is one of Zr.", "guest's nearest atoms' distances, Å": {"Zr": [2.06, 2.06, 2.06, 2.38, 2.4]}}}, "hops": [{"from": "A", "to": "B", "in which": "the guest moves 2.27 Å", "top, eV": 2.41}, {"from": "B", "to": "A", "in which": "the guest moves 2.27 Å", "top, eV": 2.41}]}, "run_times": ["a perfect crystal, relaxed in r²SCAN in VASP, 3 runs (2 atoms): 58 to 210 s each on 32 vCPUs (AMD EPYC, Intel Xeon).", "a perfect crystal, relaxed in PBEsol in VASP, 2 runs (2 atoms): 96 to 105 s each on 32 vCPUs (AMD EPYC).", "a perfect crystal, relaxed in RPBE in VASP, 2 runs (2 atoms): 82 to 94 s each on 32 vCPUs (AMD EPYC).", "a perfect crystal, relaxed in r²SCAN+rVV10 in VASP, 2 runs (2 atoms): 216 to 293 s each on 32 vCPUs (AMD EPYC).", "a reference gas, relaxed in r²SCAN in VASP, with its vibrations, 3 runs (2 to 4 atoms): 197 to 542 s each on 16 vCPUs (AMD EPYC).", "a reference gas, relaxed in PBEsol in VASP, with its vibrations, 3 runs (2 to 4 atoms): 131 to 211 s each on 16 vCPUs (AMD EPYC).", "a reference gas, relaxed in RPBE in VASP, with its vibrations, 3 runs (2 to 4 atoms): 90 to 210 s each on 16 vCPUs (AMD EPYC).", "a reference gas, relaxed in r²SCAN+rVV10 in VASP, with its vibrations, 3 runs (2 to 4 atoms): 550 to 1,448 s each on 16 vCPUs (AMD EPYC).", "single points in r²SCAN and r²SCAN+rVV10 in VASP, with Bader charges by critic2, and r²SCAN's levels on the fine mesh, 3 runs (96 to 97 atoms): 4,194 to 9,218 s each on 32 vCPUs (AMD EPYC, Intel Xeon).", "a PBEsol single point in VASP, on the coarse mesh, 3 runs (96 to 97 atoms): 972 to 1,377 s each on 16 vCPUs (AMD EPYC).", "a RPBE single point in VASP, on the coarse mesh, 3 runs (96 to 97 atoms): 1,031 to 1,160 s each on 16 vCPUs (AMD EPYC, Intel Xeon).", "a search for forms and paths with the learned potential PET-MAD-S 1.6, which only proposes structures (97 atoms): 318 s on 8 vCPUs (Intel Xeon).", "a search for forms and paths with the learned potential PET-OMat-S 1.0, which only proposes structures (97 atoms): 255 s on 8 vCPUs (Intel Xeon).", "the choice of the next runs, with any further paths from the learned potential PET-MAD-S 1.6, 4 runs: 2 to 3 s each on 4 vCPUs (AMD EPYC, Intel Xeon).", "a r²SCAN single point in VASP, to screen a proposed structure, 9 runs (97 atoms): 985 to 2,054 s each on 16 vCPUs (AMD EPYC, Intel Xeon).", "a r²SCAN relaxation in VASP, with the guest's force constants (97 atoms): 6,089 s on 32 vCPUs (AMD EPYC).", "a r²SCAN search for a saddle in VASP, with the guest's force constants and a descent to its ends (97 atoms): 12,287 s on 32 vCPUs (Intel Xeon).", "PBEsol single points in VASP, with and without spin, 2 runs (97 atoms): 3,447 to 3,617 s each on 16 vCPUs (AMD EPYC)."]}